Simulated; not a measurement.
{"title": "Ordered monolayers of R–NH₂ (R = dodecyl) on bare Pd(111)", "method": "Plane-wave PAW DFT in VASP 6.6.1, at 0 K with no vibrations. rev-vdW-DF2 relaxed the structures, and r²SCAN+rVV10, optB88-vdW and BEEF-vdW are single points on those. The three vdW-DFs use VASP's recommended PAW datasets at 500 eV, and r²SCAN+rVV10 harder ones at 600 eV. The single points have real-space projectors, a dipole correction and on a metal a finer mesh of k-points than the relaxations. Smearing is Gaussian, of 0.15 eV on a metal and otherwise 0.03, and energies are extrapolated to none. At each density, rigid molecules with extended chains were packed from random starts, the learned potential PET-MAD-S with D3 relaxed and varied the best of those, and DFT relaxed the lowest few. The free molecule is the lowest of up to four conformers, with its chain extended.", "known_errors": "This kind of calculation missed our marks against measured monolayers, each of which was compared at its measured density, or else at the one with the lowest energy per molecule. For 33 layers the change of work function was off by 0.5 to 0.6 eV (69 to 87%, by the functional), mostly too negative, which is about as poor as guessing one value. Only 8 of those were measured from a clean face, and there rev-vdW-DF2 was off by 0.4 eV (56%). The tilts of 22 were off by 23° (109%), mostly too large. The thicknesses of 13 were off by 18%, and the densities of 18 by 19%, both mostly too small. The energies are unchecked. A second, harder search of 55 random layers found a packing over 0.1 eV lower for 3 of them, by up to 0.3 eV (16%). It moved their changes of work function, which depend strongly on the packing, by about 0.14 eV (12%) on average, and by up to 1.6 eV. Finer k-points moved 16 layers' energies by at most 0.02 eV (0.3% on average). The layer is a perfect crystal with at most three molecules in its cell, on a flat face. So small a cell can space the heads unevenly, which overstates a layer's crowding. A real layer has disordered chains, domains and pinholes, and may rebuild the face, as thiolates do on Cu, Ag and Au by binding adatoms. The search started from the stated form of the head, with acidic protons free to move, so another form may be lower. No barrier to forming the layer, or to its falling apart, was calculated. The energies leave out the entropy that a gas loses on binding, and any solvent, so they don't by themselves say which density forms. ", "face": {"name": "bare Pd(111)", "made": "The slab was cut from the bulk crystal, with 4 atomic layers. The lowest 2 are held at the bulk's places. It keeps the lattice constants of r²SCAN+rVV10, and was relaxed again in each layer's own cell.", "caveat": "r²SCAN+rVV10 makes this slab magnetic, which is probably an artefact of the functional, and an adsorbate that quenches its moments pays for that. The values here are with no spin."}, "molecule": {"formula": "C₁₂H₂₇N", "smiles": "NCCCCCCCCCCCC", "R": "dodecyl"}, "equation": "R–NH₂ → RNH₂*", "notation": "* marks what is on the face, and a negative energy is downhill from the clean face and the gas. A tilt is from the face's normal, and the thickness runs from the clean face's highest atom to each molecule's highest, both other than H, and is averaged over the cell's molecules. The change of work function is that of the vacuum level over the face, against that under the slab.", "layers": [{"molecules_per_nm²": 5.09, "area_per_molecule_Å²": 19.7, "molecules_in_the_cell": 1, "k_points": "10×10", "energy_of_the_equation_per_molecule_eV": {"rev-vdW-DF2": -1.69, "r²SCAN+rVV10": -1.83, "optB88-vdW": -2.11, "BEEF-vdW": -0.98}, "energy_per_area_in_rev-vdW-DF2_eV_per_nm²": -8.6, "change_of_work_function_eV": {"rev-vdW-DF2": -3.23, "r²SCAN+rVV10": -3.24, "optB88-vdW": -3.24, "BEEF-vdW": -3.13}, "work_function_of_the_clean_slab_eV": {"rev-vdW-DF2": 5.6, "r²SCAN+rVV10": 5.34, "optB88-vdW": 5.59, "BEEF-vdW": 5.48}, "tilt_of_each_tail_degrees": [32], "thickness_Å": 15.3, "gauche_bonds_within_the_cell's_tails": 0, "each_molecule's_bonds_to_the_face_Å": ["N–Pd 2.20"], "packings_relaxed_with_the_potential": 60, "DFT's_other_packings_above_it_eV_per_molecule": [0.0, 0.01]}, {"molecules_per_nm²": 4.36, "area_per_molecule_Å²": 22.9, "molecules_in_the_cell": 2, "k_points": "4×9", "energy_of_the_equation_per_molecule_eV": {"rev-vdW-DF2": -1.81, "r²SCAN+rVV10": -1.97, "optB88-vdW": -2.21, "BEEF-vdW": -1.18}, "energy_per_area_in_rev-vdW-DF2_eV_per_nm²": -7.9, "change_of_work_function_eV": {"rev-vdW-DF2": -2.99, "r²SCAN+rVV10": -2.98, "optB88-vdW": -2.99, "BEEF-vdW": -2.87}, "work_function_of_the_clean_slab_eV": {"rev-vdW-DF2": 5.56, "r²SCAN+rVV10": 5.34, "optB88-vdW": 5.58, "BEEF-vdW": 5.47}, "tilt_of_each_tail_degrees": [40, 41], "thickness_Å": 13.8, "gauche_bonds_within_the_cell's_tails": 0, "each_molecule's_bonds_to_the_face_Å": ["N–Pd 2.18", "N–Pd 2.22"], "packings_relaxed_with_the_potential": 80, "DFT's_other_packings_above_it_eV_per_molecule": [0.01, 0.03]}, {"molecules_per_nm²": 3.81, "area_per_molecule_Å²": 26.2, "molecules_in_the_cell": 1, "k_points": "9×9", "energy_of_the_equation_per_molecule_eV": {"rev-vdW-DF2": -1.94, "r²SCAN+rVV10": -2.1, "optB88-vdW": -2.34, "BEEF-vdW": -1.32}, "energy_per_area_in_rev-vdW-DF2_eV_per_nm²": -7.4, "change_of_work_function_eV": {"rev-vdW-DF2": -2.75, "r²SCAN+rVV10": -2.75, "optB88-vdW": -2.74, "BEEF-vdW": -2.65}, "work_function_of_the_clean_slab_eV": {"rev-vdW-DF2": 5.59, "r²SCAN+rVV10": 5.35, "optB88-vdW": 5.59, "BEEF-vdW": 5.48}, "tilt_of_each_tail_degrees": [48], "thickness_Å": 12.2, "gauche_bonds_within_the_cell's_tails": 0, "each_molecule's_bonds_to_the_face_Å": ["N–Pd 2.17"], "packings_relaxed_with_the_potential": 73, "DFT's_other_packings_above_it_eV_per_molecule": [0.01, 0.01]}], "between_the_densities": {"molecules_per_nm²_with_the_lowest_energy_per_molecule": {"rev-vdW-DF2": 3.81, "r²SCAN+rVV10": 3.81, "optB88-vdW": 3.81, "BEEF-vdW": 3.81}, "one_density_is_within_0.05_eV_of_the_lowest_in_every_method": true, "energy_of_each_added_molecule_eV": {"from 3.81 to 4.36 per nm²": {"rev-vdW-DF2": -0.9, "r²SCAN+rVV10": -1.1, "optB88-vdW": -1.3, "BEEF-vdW": -0.2}, "from 4.36 to 5.09 per nm²": {"rev-vdW-DF2": -1.0, "r²SCAN+rVV10": -1.0, "optB88-vdW": -1.5, "BEEF-vdW": 0.2}}, "note": "An added molecule's energy is a small difference between two layers, which magnifies their errors several times."}, "structure_of_one_layer": {"molecules_per_nm²": 5.09, "cell_Å": [[-4.126, 2.382, 0.0], [-0.0, -4.765, 0.0], [0.0, 0.0, 42.0]], "atoms_Å": ["Pd -1.38 -0.79 1.00 held", "Pd 0.00 -1.59 3.25 held", "Pd -2.76 -0.01 5.51", "Pd -1.37 -0.82 7.76", "Pd -2.75 -3.18 1.00 held", "Pd -1.38 -3.97 3.25 held", "Pd -4.13 -2.38 5.52", "Pd -2.74 1.56 7.77", "Pd 0.00 -3.18 1.00 held", "Pd -2.75 -1.59 3.25 held", "Pd -1.37 -2.40 5.50", "Pd -4.11 -0.83 7.85", "N -4.32 -0.63 10.03", "C -4.51 -1.84 10.85", "C -4.99 -1.56 12.27", "C -5.25 -2.85 13.05", "C -5.80 -2.62 14.46", "C -6.09 -3.92 15.22", "C -6.67 -3.69 16.61", "C -6.96 -4.98 17.37", "C -7.54 -4.75 18.77", "C -7.83 -6.04 19.52", "C -8.39 -5.84 20.93", "C -8.66 -7.15 21.67", "C -9.18 -6.96 23.09", "H -3.53 -0.05 10.34", "H -5.16 -0.05 10.01", "H -5.23 -2.48 10.30", "H -3.55 -2.40 10.85", "H -4.25 -0.94 12.81", "H -5.92 -0.97 12.23", "H -5.96 -3.48 12.48", "H -4.31 -3.44 13.11", "H -5.08 -2.02 15.05", "H -6.73 -2.02 14.40", "H -5.16 -4.51 15.30", "H -6.79 -4.54 14.62", "H -7.60 -3.10 16.53", "H -5.97 -3.07 17.20", "H -7.67 -5.60 16.79", "H -6.03 -5.58 17.46", "H -8.47 -4.15 18.69", "H -6.84 -4.13 19.36", "H -8.54 -6.66 18.93", "H -6.90 -6.64 19.59", "H -9.33 -5.25 20.88", "H -7.68 -5.23 21.53", "H -9.37 -7.75 21.08", "H -7.72 -7.74 21.69", "H -10.13 -6.40 23.09", "H -9.36 -7.93 23.58", "H -8.46 -6.39 23.70"]}, "run_times": ["rev-vdW-DF2 relaxation of a molecule in VASP, with the learned potential PET-MAD-S choosing the steps, 2 runs (40 atoms): 335 to 375 s each on 32 vCPUs (AMD EPYC).", "single points of a molecule in VASP, in rev-vdW-DF2, optB88-vdW, BEEF-vdW (40 atoms): 439 s on 32 vCPUs (AMD EPYC).", "single points of a molecule in VASP, in r²SCAN+rVV10 (40 atoms): 391 s on 32 vCPUs (AMD EPYC).", "search over packings with the learned potential PET-MAD-S and D3, 2 runs (52 to 56 atoms): 185 to 190 s each on 16 vCPUs (Intel Xeon).", "rev-vdW-DF2 relaxation in VASP, with the learned potential PET-MAD-S choosing the steps, 9 runs (52 to 108 atoms): 619 to 6,886 s each on 32 vCPUs (AMD EPYC, Intel Xeon).", "rev-vdW-DF2 relaxation in VASP, with the learned potential PET-MAD-S choosing the steps, 7 runs (12 to 28 atoms): 440 to 2,091 s each on 16 vCPUs (AMD EPYC, Intel Xeon).", "single points in VASP, in rev-vdW-DF2, optB88-vdW, BEEF-vdW, 4 runs (52 to 108 atoms): 1,710 to 4,018 s each on 32 vCPUs (AMD EPYC, Intel Xeon).", "single points in VASP, in r²SCAN+rVV10, 6 runs (12 to 108 atoms): 2,247 to 12,961 s each on 32 vCPUs (AMD EPYC, Intel Xeon).", "single points in VASP, in rev-vdW-DF2, with spin, 3 runs (52 to 108 atoms): 939 to 2,504 s each on 32 vCPUs (AMD EPYC).", "single points in VASP, in rev-vdW-DF2, optB88-vdW, BEEF-vdW, 4 runs (12 to 28 atoms): 1,532 to 2,934 s each on 16 vCPUs (AMD EPYC, Intel Xeon).", "search over packings with the learned potential PET-MAD-S and D3 (108 atoms): 531 s on 32 vCPUs (AMD EPYC)."]}